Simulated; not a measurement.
{"title": "Ordered monolayers of R–SiMe₂(NMe₂) (R = benzyl) on α-quartz SiO₂(0001) with 9.7 geminal silanols per nm²", "method": "Plane-wave PAW DFT in VASP 6.6.1, at 0 K with no vibrations. rev-vdW-DF2 relaxed the structures, and r²SCAN+rVV10, optB88-vdW and BEEF-vdW are single points on those. The three vdW-DFs use VASP's recommended PAW datasets at 500 eV, and r²SCAN+rVV10 harder ones at 600 eV. The single points have real-space projectors, a dipole correction and on a metal a finer mesh of k-points than the relaxations. Smearing is Gaussian, of 0.15 eV on a metal and otherwise 0.03, and energies are extrapolated to none. At each density, rigid molecules with extended chains were packed from random starts, the learned potential PET-MAD-S with D3 relaxed and varied the best of those, and DFT relaxed the lowest few. The free molecule is the lowest of up to four conformers, with its chain extended.", "known_errors": "This kind of calculation missed our marks against measured monolayers, each of which was compared at its measured density, or else at the one with the lowest energy per molecule. For 33 layers the change of work function was off by 0.5 to 0.6 eV (69 to 87%, by the functional), mostly too negative, which is about as poor as guessing one value. Only 8 of those were measured from a clean face, and there rev-vdW-DF2 was off by 0.4 eV (56%). The tilts of 22 were off by 23° (109%), mostly too large. The thicknesses of 13 were off by 18%, and the densities of 18 by 19%, both mostly too small. The energies are unchecked. A second, harder search of 55 random layers found a packing over 0.1 eV lower for 3 of them, by up to 0.3 eV (16%). It moved their changes of work function, which depend strongly on the packing, by about 0.14 eV (12%) on average, and by up to 1.6 eV. Finer k-points moved 16 layers' energies by at most 0.02 eV (0.3% on average). The layer is a perfect crystal with at most three molecules in its cell, on a flat face. So small a cell can space the heads unevenly, which overstates a layer's crowding. A real layer has disordered chains, domains and pinholes, and may rebuild the face, as thiolates do on Cu, Ag and Au by binding adatoms. The search started from the stated form of the head, with acidic protons free to move, so another form may be lower. No barrier to forming the layer, or to its falling apart, was calculated. The energies leave out the entropy that a gas loses on binding, and any solvent, so they don't by themselves say which density forms. ", "face": {"name": "α-quartz SiO₂(0001) with 9.7 geminal silanols per nm²", "made": "The slab was cut from the bulk crystal, with five planes of Si. Its lowest layers are held at the bulk's places, and their cut bonds are capped with OH. Its top was annealed with the learned potential PET-MAD-S 1.6, and r²SCAN+rVV10 then chose among several forms. It keeps the lattice constants of r²SCAN+rVV10, and was relaxed again in each layer's own cell."}, "molecule": {"formula": "C₁₁H₁₉NSi", "smiles": "CN(C)[Si](C)(C)Cc1ccccc1", "R": "benzyl"}, "equation": "O–H* + R–SiMe₂(NMe₂) → O–SiMe₂R* + HNMe₂", "notation": "* marks what is on the face, and a negative energy is downhill from the clean face and the gas. A tilt is from the face's normal, and the thickness runs from the clean face's highest atom to each molecule's highest, both other than H, and is averaged over the cell's molecules. The change of work function is that of the vacuum level over the face, against that under the slab. It leaves out band bending.", "layers": [{"molecules_per_nm²": 3.25, "area_per_molecule_Å²": 30.8, "molecules_in_the_cell": 2, "k_points": "2×2", "energy_of_the_equation_per_molecule_eV": {"rev-vdW-DF2": -0.41, "r²SCAN+rVV10": -0.55, "optB88-vdW": -0.7, "BEEF-vdW": -0.16}, "energy_per_area_in_rev-vdW-DF2_eV_per_nm²": -1.3, "change_of_work_function_eV": {"rev-vdW-DF2": -1.1, "r²SCAN+rVV10": -1.08, "optB88-vdW": -1.1, "BEEF-vdW": -1.09}, "tilt_of_each_tail_degrees": [23, 34], "thickness_Å": 6.6, "each_molecule's_bonds_to_the_face_Å": ["Si–O 1.69", "Si–O 1.70"], "packings_relaxed_with_the_potential": 80, "DFT's_other_packings_above_it_eV_per_molecule": [0.06, 0.08]}, {"molecules_per_nm²": 2.44, "area_per_molecule_Å²": 41.0, "molecules_in_the_cell": 2, "k_points": "2×2", "energy_of_the_equation_per_molecule_eV": {"rev-vdW-DF2": -0.87, "r²SCAN+rVV10": -0.97, "optB88-vdW": -1.16, "BEEF-vdW": -0.81}, "energy_per_area_in_rev-vdW-DF2_eV_per_nm²": -2.1, "change_of_work_function_eV": {"rev-vdW-DF2": -0.72, "r²SCAN+rVV10": -0.71, "optB88-vdW": -0.72, "BEEF-vdW": -0.7}, "tilt_of_each_tail_degrees": [24, 23], "thickness_Å": 5.9, "each_molecule's_bonds_to_the_face_Å": ["Si–O 1.71", "Si–O 1.70"], "packings_relaxed_with_the_potential": 80, "DFT's_other_packings_above_it_eV_per_molecule": [0.05, 0.05]}, {"molecules_per_nm²": 1.95, "area_per_molecule_Å²": 51.3, "molecules_in_the_cell": 2, "k_points": "2×2", "energy_of_the_equation_per_molecule_eV": {"rev-vdW-DF2": -0.84, "r²SCAN+rVV10": -0.93, "optB88-vdW": -1.1, "BEEF-vdW": -0.85}, "energy_per_area_in_rev-vdW-DF2_eV_per_nm²": -1.6, "change_of_work_function_eV": {"rev-vdW-DF2": -0.67, "r²SCAN+rVV10": -0.66, "optB88-vdW": -0.67, "BEEF-vdW": -0.66}, "tilt_of_each_tail_degrees": [25, 26], "thickness_Å": 5.8, "each_molecule's_bonds_to_the_face_Å": ["Si–O 1.71", "Si–O 1.70"], "packings_relaxed_with_the_potential": 80, "DFT's_other_packings_above_it_eV_per_molecule": [0.04, 0.04]}], "between_the_densities": {"molecules_per_nm²_with_the_lowest_energy_per_molecule": {"rev-vdW-DF2": 2.44, "r²SCAN+rVV10": 2.44, "optB88-vdW": 2.44, "BEEF-vdW": 1.95}, "one_density_is_within_0.05_eV_of_the_lowest_in_every_method": true, "energy_of_each_added_molecule_eV": {"from 1.95 to 2.44 per nm²": {"rev-vdW-DF2": -1.0, "r²SCAN+rVV10": -1.1, "optB88-vdW": -1.4, "BEEF-vdW": -0.6}, "from 2.44 to 3.25 per nm²": {"rev-vdW-DF2": 1.0, "r²SCAN+rVV10": 0.7, "optB88-vdW": 0.7, "BEEF-vdW": 1.8}}, "note": "An added molecule's energy is a small difference between two layers, which magnifies their errors several times."}, "structure_of_one_layer": {"molecules_per_nm²": 2.44, "cell_Å": [[1.84, -9.56, 0.0], [8.279, 1.593, 0.0], [0.0, 0.0, 36.0]], "atoms_Å": ["Si 5.03 -3.81 2.10 held", "O 6.00 -2.67 2.70 held", "O 4.65 -4.84 3.29 held", "Si 3.38 -5.63 3.89 held", "O 7.54 -3.88 4.51", "O 2.68 -4.80 5.11", "Si 7.22 -4.92 5.72", "O 5.73 -4.73 6.34", "O 8.32 -4.73 6.91", "Si 5.07 -3.85 7.53", "O 6.19 -2.79 8.04", "O 9.28 -6.35 8.82", "Si 3.35 -5.62 9.30", "O 5.82 -4.74 1.00 held", "H 5.52 -5.67 1.01 held", "O 3.86 -2.91 1.44 held", "H 2.95 -3.18 1.19 held", "O 7.27 -5.93 10.47", "O 7.99 -3.48 10.02", "H 7.66 -4.43 10.10", "Si 5.95 -8.59 2.10 held", "O 6.92 -7.45 2.70 held", "O 3.73 -0.06 3.29 held", "Si 2.46 -0.85 3.89 held", "O 6.63 0.89 4.45", "O 1.79 -0.04 5.12", "Si 6.35 -0.09 5.72", "O 4.91 0.19 6.43", "O 7.50 0.22 6.83", "Si 6.00 -8.48 7.58", "O 6.95 -7.31 8.17", "O 8.27 -1.29 8.83", "Si 2.61 -0.85 9.37", "O 4.90 0.03 1.00 held", "H 4.60 -0.89 1.01 held", "O 4.78 -7.69 1.44 held", "H 3.87 -7.96 1.19 held", "O 6.09 -1.50 10.34", "H 5.13 -1.77 10.25", "O 6.54 1.22 10.32", "H 6.24 0.28 10.22", "Si 0.43 -2.22 2.10 held", "O 1.40 -1.08 2.70 held", "O 8.33 -1.65 3.29 held", "Si 7.06 -2.45 3.89 held", "O 2.96 -2.28 4.50", "O 6.39 -1.61 5.13", "Si 2.66 -3.30 5.73", "O 1.20 -3.04 6.42", "O 3.78 -3.09 6.90", "Si 0.51 -2.07 7.53", "O 1.58 -0.99 8.11", "O 4.65 -4.77 8.81", "Si 7.10 -2.31 9.31", "O 1.22 -3.15 1.00 held", "H 0.92 -4.08 1.01 held", "O 7.54 0.27 1.44 held", "H 6.63 0.01 1.19 held", "O 2.46 -4.64 10.31", "H 1.47 -4.78 10.25", "O 3.42 -2.20 9.81", "H 2.97 -3.06 10.06", "Si 1.35 -7.00 2.10 held", "O 2.32 -5.86 2.70 held", "O 9.25 -6.43 3.29 held", "Si 7.98 -7.23 3.89 held", "O 3.87 -7.06 4.50", "O 7.28 -6.43 5.11", "Si 3.56 -8.09 5.72", "O 2.06 -7.91 6.33", "O 4.66 -7.86 6.91", "Si 1.36 -7.04 7.51", "O 2.42 -5.90 8.00", "O 3.79 0.15 8.87", "Si 7.94 -7.05 9.46", "O 2.14 -7.93 1.00 held", "H 1.84 -8.86 1.01 held", "O 8.46 -4.51 1.44 held", "H 7.55 -4.77 1.19 held", "O 1.83 -0.24 10.67", "O 3.94 -6.93 10.06", "H 3.45 -7.76 10.25", "Si 6.90 -5.71 12.12", "C 6.40 -7.35 12.81", "C 8.42 -4.96 12.94", "C 5.50 -4.44 12.26", "C 4.89 -4.58 13.63", "C 5.50 -4.01 14.76", "C 4.98 -4.24 16.03", "C 3.85 -5.04 16.21", "C 3.22 -5.59 15.09", "C 3.73 -5.35 13.81", "H 6.07 -7.27 13.86", "H 5.56 -7.76 12.21", "H 7.24 -8.06 12.76", "H 8.37 -3.86 12.91", "H 8.49 -5.27 13.99", "H 9.34 -5.27 12.43", "H 5.93 -3.43 12.11", "H 4.74 -4.61 11.48", "H 6.39 -3.39 14.64", "H 5.47 -3.79 16.90", "H 3.45 -5.22 17.21", "H 2.32 -6.20 15.21", "H 3.23 -5.77 12.93", "Si 1.70 -0.82 12.27", "C 3.39 -1.20 12.96", "C 0.82 0.53 13.21", "C 0.66 -2.40 12.30", "C 0.06 -2.57 13.67", "C 0.83 -3.02 14.76", "C 0.29 -3.06 16.04", "C -1.03 -2.65 16.27", "C -1.81 -2.22 15.19", "C -1.27 -2.20 13.91", "H 3.35 -1.25 14.06", "H 3.76 -2.17 12.60", "H 4.13 -0.43 12.69", "H -0.21 0.62 12.84", "H 0.77 0.28 14.28", "H 1.33 1.50 13.10", "H -0.13 -2.32 11.54", "H 1.31 -3.25 12.04", "H 1.86 -3.33 14.59", "H 0.91 -3.41 16.87", "H -1.44 -2.66 17.28", "H -2.85 -1.93 15.35", "H -1.89 -1.89 13.06"]}, "run_times": ["rev-vdW-DF2 relaxation of a molecule in VASP, with the learned potential PET-MAD-S choosing the steps, 4 runs (32 atoms): 348 to 953 s each on 32 vCPUs (AMD EPYC).", "single points of a molecule in VASP, in rev-vdW-DF2, optB88-vdW, BEEF-vdW (32 atoms): 413 s on 32 vCPUs (Intel Xeon).", "single points of a molecule in VASP, in r²SCAN+rVV10 (32 atoms): 520 s on 32 vCPUs (AMD EPYC).", "rev-vdW-DF2 relaxation of a molecule in VASP, with the learned potential PET-MAD-S choosing the steps (10 atoms): 458 s on 8 vCPUs (AMD EPYC).", "single points of a molecule in VASP, in rev-vdW-DF2, optB88-vdW, BEEF-vdW (10 atoms): 708 s on 8 vCPUs (AMD EPYC).", "single points of a molecule in VASP, in r²SCAN+rVV10 (10 atoms): 599 s on 8 vCPUs (AMD EPYC).", "search over packings with the learned potential PET-MAD-S and D3, 3 runs (107 to 149 atoms): 666 to 1,016 s each on 32 vCPUs (AMD EPYC, Intel Xeon).", "rev-vdW-DF2 relaxation in VASP, with the learned potential PET-MAD-S choosing the steps, 15 runs (63 to 149 atoms): 395 to 1,526 s each on 32 vCPUs (AMD EPYC, Intel Xeon).", "single points in VASP, in rev-vdW-DF2, optB88-vdW, BEEF-vdW, 6 runs (63 to 149 atoms): 444 to 922 s each on 32 vCPUs (AMD EPYC).", "single points in VASP, in r²SCAN+rVV10, 6 runs (63 to 149 atoms): 414 to 1,515 s each on 32 vCPUs (AMD EPYC, Intel Xeon).", "single points in VASP, in rev-vdW-DF2, with spin, 3 runs (107 to 149 atoms): 416 to 579 s each on 32 vCPUs (AMD EPYC, Intel Xeon)."]}